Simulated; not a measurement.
{"property": "ideal tensile strength", "host": "HfSi2", "host_structure": "C49", "load": "tension along [0 0 1]", "series": ["Ideal strengths of C49 HfSi2", "The ideal strength of C49 crystals in tension along [0 0 1]"], "definition": "The crystal is stretched along [0 0 1], which is z, with its atoms and the other five stresses relaxed. The x axis is along [1 0 0]. The ideal strength is the first peak of the true stress against the engineering strain, along a path that keeps the cell's periodicity and the symmetry that the load leaves. It is an upper bound for a crystal with no defects, and real ones usually fail far below it.", "method": "r²SCAN, PBEsol and RPBE each relaxed the crystal and followed its own path, in VASP 6.6.1 (a patched build), in a cell of 6 atoms with 1,280 k-points and Methfessel–Paxton smearing of 0.2 eV. All values are from plane waves to 600 eV and the PAW datasets Hf_sv_GW and Si. Stresses were corrected for the basis's Pulay stress. An optimiser of ours relaxed whatever the load's symmetry leaves free, until what was left should change the stress by about 1% or 0.02 GPa, though a point, even the peak, can be some 6% high where the crystal is about to give way. The highest point was then nudged, within that symmetry, and relaxed again more tightly. A fall of under 2% or 0.12 GPa isn't counted as a peak. The peak is the highest calculated point, so its strain can be off by half a step, and its stress can be about 2% low. The runs had no spin, and at the highest stress a start from parallel moments found no lower state. r²SCAN's path was tested near its highest stress, and further back if it was unstable there. The test took the phonons by finite displacements (Phonopy), at the 6 wavevectors of a supercell of 36 atoms with 108 k-points, and long waves in every direction from the elastic constants under that stress. It misses instabilities at other wavevectors, and any that has healed by that strain. Wavevectors are in the conventional cell's reciprocal vectors. A long wave's stiffness isn't given where a phonon at Γ is imaginary. There is no spin–orbit coupling, zero-point motion or temperature.", "known_errors": "On the cases calculated so far, the main method missed its check against published measurements, most of them taken from abstracts or at second hand: the limit in tension should be at least the strength of the best whiskers, nanowires and sheets, and was 2.4 times that at the median of 31 axes. But it was over 10% below in 5, mostly fcc metals along [1 1 0], whose measurements are themselves doubtful. Over all, the order was right in 84% of the pairs whose measurements differ by over 30%. In a sample of cases, a finer k-mesh with less smearing moved most peaks by under 1%, but several metals' by up to 7%. Where a curve pauses, the mesh can also decide whether that pause counts as the first peak, and so change the value severalfold. Single points in a second code, our DFT code, on the same structures gave most peak stresses within 2%, and all over 1 GPa within 6%. A metal's first slope is less certain than its peak. ", "peak_stress_GPa": {"r2SCAN": 28.2, "PBEsol": 25.2, "RPBE": 23.4}, "agreement": "The methods span 4.8 GPa, or 19% of their mean size.", "strain_at_the_peak_percent": {"r2SCAN": 25.0, "PBEsol": 21.2, "RPBE": 22.5}, "how_the_path_ends": {"r2SCAN, PBEsol and RPBE": "The stress passes through a smooth peak."}, "earlier_instability": "In r²SCAN the path becomes unstable at about 10.7% strain and 18.3 GPa, which is 65% of its highest stress, by a soft phonon at Γ. Beyond that the crystal would leave this path. It may fail there, or turn into a less symmetric form that carries more, which wasn't followed.", "peak_stress_over_modulus_under_this_load_r2SCAN": 0.111, "unstrained_crystal": {"space_group": "Cmcm (63)", "conventional_cell_to_which_the_indices_refer": {"r2SCAN": {"a_ang": 3.656, "b_ang": 14.596, "c_ang": 3.642}, "PBEsol": {"a_ang": 3.654, "b_ang": 14.371, "c_ang": 3.639}, "RPBE": {"a_ang": 3.704, "b_ang": 14.72, "c_ang": 3.676}}, "modulus_under_this_load_from_the_elastic_constants_r2SCAN_GPa": 254, "the_same_from_a_parabola_through_the_path's_first_three_points_r2SCAN_GPa": 253, "structure_r2SCAN": {"cell_ang": [[1.828, -7.298, 0.0], [1.828, 7.298, 0.0], [0.0, 0.0, 3.642]], "atoms_ang": ["Hf 1.828 -5.754 0.910", "Hf 1.828 5.754 2.731", "Si 1.828 3.646 0.910", "Si 1.828 -3.646 2.731", "Si 1.828 -0.774 0.910", "Si 1.828 0.774 2.731"]}}, "path_r2SCAN": {"columns": ["strain_percent", "stress_GPa", "energy_meV_per_atom", "volume_change_percent", "strain_along_x_percent", "strain_along_y_percent", "the_Si–Si_bond_that_stretches_most_ang"], "rows": ["0.0 | 0.0 | 0.0 | 0.0 | 0.0 | 0.0 | 2.39", "1.0 | 2.5 | 1.3 | 0.4 | -0.3 | -0.3 | 2.398", "2.5 | 6.12 | 7.8 | 1.2 | -0.7 | -0.6 | 2.412", "5.0 | 11.3 | 29.7 | 2.4 | -1.2 | -1.3 | 2.435", "7.5 | 14.7 | 61.9 | 3.4 | -1.7 | -2.2 | 2.454", "10.0 | 17.6 | 101.1 | 4.5 | -2.2 | -2.8 | 2.476", "12.5 | 20.0 | 146.0 | 5.7 | -2.8 | -3.3 | 2.501", "15.0 | 22.7 | 196.5 | 7.2 | -3.2 | -3.7 | 2.528", "17.5 | 25.2 | 252.7 | 8.7 | -3.6 | -4.0 | 2.562", "20.0 | 26.6 | 313.1 | 10.0 | -4.3 | -4.2 | 2.601", "22.5 | 27.8 | 376.0 | 11.3 | -4.8 | -4.5 | 2.645", "25.0 | 28.2 | 440.1 | 12.2 | -5.8 | -4.8 | 2.702", "26.2 | 28.1 | 471.9 | 12.7 | -6.3 | -4.7 | 2.727"]}, "tests_of_stability_r2SCAN": {"columns": ["strain_percent", "lowest_phonon", "stiffness_of_the_softest_long_wave_GPa"], "rows": ["10.0 | 1.31 THz at Γ | 49.5", "12.5 | 2.06i THz at Γ | –", "15.0 | 3.55i THz at Γ | –", "22.5 | 6.40i THz at Γ | –"]}, "path_PBEsol_strain_percent_and_stress_GPa": "0.0 0.0; 1.0 2.34; 2.5 5.67; 5.0 10.2; 7.5 13.6; 10.0 16.5; 12.5 19.0; 15.0 21.7; 17.5 23.9; 20.0 25.1; 21.2 25.2; 21.9 25.0; 22.5 24.1", "path_RPBE_strain_percent_and_stress_GPa": "0.0 -0.01; 1.0 2.11; 2.5 5.12; 5.0 9.34; 7.5 12.3; 10.0 14.7; 12.5 16.9; 15.0 19.3; 17.5 21.3; 20.0 22.6; 22.5 23.4; 23.8 23.4; 25.0 3.03", "at_the_highest_stress_r2SCAN": {"space_group": "Cmcm (63)", "stresses_xx_yy_zz_yz_xz_xy_GPa_tension_positive": [-0.01, 0.0, 28.2, 0.0, 0.0, 0.0], "bonds_in_the_cell_with_their_lengths_unstrained_and_here_ang": ["2 Si–Si: 2.39 to 2.70", "4 Si–Si: 2.58 to 2.86", "8 Hf–Si: 2.69 to 2.94", "4 Hf–Si: 2.79 to 3.00", "4 Hf–Si: 2.79 to 2.75", "4 Hf–Si: 2.95 to 2.76"], "structure": {"cell_ang": [[1.723, -6.951, 0.0], [1.723, 6.951, 0.0], [0.0, 0.0, 4.552]], "atoms_ang": ["Hf 1.723 -5.529 1.138", "Hf 1.723 5.529 3.414", "Si 1.723 3.568 1.138", "Si 1.723 -3.568 3.414", "Si 1.723 -0.728 1.138", "Si 1.723 0.728 3.414"]}}, "run_times": ["r²SCAN relaxation of the crystal, in VASP (6 atoms): 1,056 s on 32 vCPUs (AMD EPYC).", "r²SCAN relaxations along the path, in VASP, 2 runs (6 atoms): 1,173 to 1,211 s each on 32 vCPUs (AMD EPYC, Intel Xeon).", "r²SCAN single point at the peak, and a trial of moments, in VASP (6 atoms): 273 s on 32 vCPUs (AMD EPYC).", "r²SCAN phonons and stiffness of the unstrained crystal, in VASP (36 atoms): 3,408 s on 32 vCPUs (Intel Xeon).", "r²SCAN phonons and stiffness of the strained crystal, in VASP, 4 runs (36 atoms): 4,739 to 5,776 s each on 32 vCPUs (AMD EPYC, Intel Xeon).", "PBEsol relaxation of the crystal, in VASP (6 atoms): 187 s on 32 vCPUs (Intel Xeon).", "PBEsol relaxations along the path, in VASP (6 atoms): 1,161 s on 32 vCPUs (Intel Xeon).", "RPBE relaxation of the crystal, in VASP (6 atoms): 178 s on 32 vCPUs (AMD EPYC).", "RPBE relaxations along the path, in VASP (6 atoms): 1,095 s on 32 vCPUs (AMD EPYC)."]}